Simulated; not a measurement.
{"material": "Fm-3m NbN(100) on P3₁21 Te(10-10)", "family": "metals on semiconductors and insulators", "design": {"substrate": "Te", "film": "NbN", "fit": 1}, "method": "One abrupt interface between two stoichiometric slabs in vacuum, at 0 K, with the film strained to the substrate. Indices are on the axes of each space group's standard setting. Each crystal was relaxed beforehand in r²SCAN+rVV10 in VASP. The learned potential PET-MAD ranked its faces and endings, and with D3 chose the arrangement, and but for magnetic metals and some other magnets set the film's thinning and inner displacements and each slab's far face, which DFT holds as they are. r²SCAN+rVV10 in our DFT code (PAW, 480 eV, dipole correction) relaxed up to 6 Å on each side of the interface, and the same atoms of each slab alone, for up to three pairs of endings. The values are those of the pair with the highest work of separation less the cost of its two cuts, which is the potential's less what the bare slabs gain in DFT. Band edges are those of the unstrained bulk crystals in HSE06, plus any spin–orbit shift from r²SCAN in VASP, lined up by the atoms' potentials in each slab's middle, and followed to the interface along any field there.", "check_against_measurements": {"summary": "The barriers were compared with published measurements on 249 pairs, whatever face was measured and with a pair's two barriers related by its measured gap, and were 0.45 eV off for electrons and 0.53 for holes (root mean square), with the largest misses on wide gaps. Their differences between two substrates under one metal beat predicting none, though for electrons only narrowly without the gaps of over 5 eV, but those between two metals on one substrate didn't: they were 0.44 eV off against 0.38, though 70% of those measured at 0.2 eV or more had the right sign. The works were compared with those of 62 pairs, mostly from liquid drops on ceramics or glass and then raised by 28% (the median by which the solid metals' calculated surface energies exceed their liquids' measured surface tensions), and were 0.76 J/m² too high on average, most of all on nitrides, SiC and diamond, and their differences were worse than predicting none (1.04 against 0.54 J/m²). The dipole is unchecked. Where two metals' barriers were calculated to differ by 0.65 eV or more, the measured difference was typically a third of that, so a ranking of metals is the calculation's, and may not hold in real contacts. The 25 electron barriers that were calculated at 0.6 eV or less, with 1.5 eV or more for holes, were 0.5 eV too low on average. About a fifth of the library was added after this comparison: most of its magnets, ordered alloys and semimetals, every crystal of over 24 atoms, and those with Pr, Nd or a noble gas. Eleven electron barriers with those metals, seven of them Cr's, were then 0.77 eV off, or 0.43 without Cr on BN, which was 2.2 eV too low. Three more were stopped unfinished.", "properties": {"electron barrier": {"bar": "missed, with an error in a change of substrate of 0.63 eV, against a bar of 0.40 and 1.31 for predicting no change", "least_change_taken_as_resolved": "0.65 eV"}, "hole barrier": {"bar": "missed, with an error in a change of substrate of 0.80 eV, against a bar of 0.40 and 1.71 for predicting no change", "least_change_taken_as_resolved": "0.8 eV"}}, "failed": {"a barrier's change between two metals on one substrate": "an error of 0.44 eV, against a bar of 0.40 and 0.38 for predicting no change", "work of separation": "an error in a change of 1.04 J/m², against a bar of 0.45 and 0.54 for predicting no change"}}, "known_limit": "Against measurements of liquid metals on crystals with a gap, this method's works of separation did worse than predicting no change. They are those of ideal, clean faces, and can be many times the measured ones, above all on diamond, SiC and nitrides.", "warnings": ["Nothing tests how far the two crystals would react in time, or whether this interface could be grown. Other faces, endings or oxygen contents can give very different values."], "caution": "Some of these results are doubtful; see the notes after them.", "substrate": {"formula": "Te", "space_group": "P3_121", "lattice_lengths_A": [4.467, 4.467, 5.95], "face": "(10-10)", "cells_in_the_ending": 1, "outer_planes_before_relaxing": "Te, Te at 1.0 Å, Te at 2.1 Å", "hse06_gap_eV": 0.41, "r2scan_rvv10_gap_without_spin_orbit_coupling_eV": 0.34, "spin_orbit_coupling_included": true, "bare_ionisation_energy_eV": 4.7, "bare_electron_affinity_eV": 4.29}, "film": {"formula": "NbN", "space_group": "Fm-3m", "lattice_lengths_A": [4.404, 4.404, 4.404], "face": "(100)", "cells_in_the_ending": 1, "outer_planes_before_relaxing": "NbN, NbN at 2.2 Å", "on_the_relaxed_bare_face": "each element's outermost atom lies at a depth of 0.0 Å for N and 0.3 Å for Nb", "note": "The lattice lengths are the unstrained crystal's, and the bare levels the strained film's.", "bare_work_function_eV": 2.99}, "fit": "8 cells of NbN(100) on 3 of Te(10-10), with [001] along [1-210], in 79.7 Å² and 150 atoms; the film is strained by +1.4% and +1.3% in the plane and −0.2% along its normal", "values": {"electron_barrier_eV": 0.42, "hole_barrier_eV": -0.0, "work_of_separation_J_per_m2": 1.52, "shortest_distance_across_A": 2.87, "interface_dipole_eV": -1.72}, "standard_errors": {}, "definitions": {"electron_barrier_eV": "The substrate's conduction edge less the Fermi level.", "hole_barrier_eV": "The Fermi level less the substrate's valence edge.", "work_of_separation_J_per_m2": "The energy to part the interface into two relaxed slabs, with the film still strained.", "shortest_distance_across_A": "The shortest distance between an atom of the substrate and one of the film.", "interface_dipole_eV": "How far joining raises the film's levels against the substrate's, from where a common vacuum level puts them."}, "search": ["the learned potential PET-MAD, with D3's dispersion, relaxed 32 placings, and has a work of separation of 1.67 J/m² for this one", "Te ends, before relaxing and in one cell of its face, in Te, Te at 1.0 Å, Te at 2.1 Å", "NbN ends, before relaxing and in one cell of its face, in NbN, NbN at 2.2 Å"], "other_endings": [], "bonding": "shortest distance across 2.87 Å (Nb–Te, the film's atom first); contacts within 1.17 times their covalent radii and 0.7 Å of both atoms' shortest: Nb–Te 10.0 per nm² at 2.87–2.95 Å", "structure": {"cell_A": [[4.467, 0.0, 0.0], [0.0, 17.851, 0.0], [0.0, 0.0, 50.4]], "symbols": "Te Te Te Te Te Te Te Te Te Te Te Te Te Te Te Te Te Te Te Te Te Te Te Te Te Te Te Te Te Te Te Te Te Te Te Te Te Te Te Te Te Te Te Te Te Te Te Te Te Te Te Te Te Te Nb N Nb N Nb N Nb N Nb N Nb N Nb N Nb N Nb N Nb N Nb N Nb N Nb N Nb N Nb N Nb N Nb N Nb N Nb N Nb N Nb N Nb N Nb N Nb N Nb N Nb N Nb N Nb N Nb N Nb N Nb N Nb N Nb N Nb N Nb N Nb N Nb N Nb N Nb N Nb N Nb N Nb N Nb N Nb N Nb N Nb N Nb N Nb N", "substrate_atoms": 54, "positions_from_the_learned_potential_A": [[2.75, 17.74, 7.53], [1.07, 1.9, 8.45], [2.82, 3.88, 9.56], [0.57, 17.84, 11.45], [3.28, 1.98, 12.47], [0.59, 3.97, 13.49], [2.83, 0.0, 15.31], [1.05, 1.98, 16.34], [2.83, 3.97, 17.36], [0.59, 0.0, 19.18], [3.28, 1.98, 20.2], [0.59, 3.97, 21.23], [2.83, 0.0, 23.05], [1.05, 1.98, 24.07], [2.69, 4.0, 25.08], [2.86, 17.53, 29.0], [0.61, 1.93, 28.97], [2.9, 4.13, 28.99], [2.75, 5.84, 7.53], [1.07, 7.85, 8.45], [2.82, 9.83, 9.56], [0.57, 5.94, 11.45], [3.28, 7.93, 12.47], [0.59, 9.92, 13.49], [2.83, 5.95, 15.31], [1.05, 7.93, 16.34], [2.83, 9.92, 17.36], [0.59, 5.95, 19.18], [3.28, 7.93, 20.2], [0.59, 9.92, 21.23], [2.83, 5.95, 23.05], [1.05, 7.93, 24.07], [2.78, 10.0, 25.12], [0.6, 6.35, 28.97], [2.89, 8.58, 28.95], [0.67, 10.77, 29.04], [2.75, 11.79, 7.53], [1.07, 13.8, 8.45], [2.82, 15.78, 9.56], [0.57, 11.89, 11.45], [3.28, 13.88, 12.47], [0.59, 15.87, 13.49], [2.83, 11.9, 15.31], [1.05, 13.88, 16.34], [2.83, 15.87, 17.36], [0.59, 11.9, 19.18], [3.28, 13.88, 20.2], [0.59, 15.87, 21.23], [2.83, 11.9, 23.05], [1.05, 13.88, 24.07], [2.79, 15.92, 25.13], [0.11, 12.69, 26.32], [2.77, 13.09, 29.08], [0.65, 15.32, 29.0], [0.63, 17.54, 42.6], [2.87, 17.54, 42.87], [2.87, 17.54, 40.68], [0.63, 17.54, 40.51], [0.63, 17.53, 38.35], [2.86, 17.53, 38.35], [3.01, 17.68, 36.18], [0.78, 17.42, 36.2], [0.54, 17.66, 33.98], [2.78, 17.43, 34.01], [2.91, 17.61, 31.87], [0.65, 17.51, 31.82], [0.63, 4.15, 42.6], [2.87, 4.15, 42.87], [2.87, 4.15, 40.68], [0.63, 4.15, 40.51], [0.63, 4.14, 38.35], [2.86, 4.14, 38.35], [2.73, 4.28, 36.17], [0.48, 4.03, 36.19], [0.73, 4.27, 33.98], [2.96, 4.04, 34.01], [2.82, 4.22, 31.86], [0.62, 4.11, 31.81], [2.87, 1.92, 42.6], [0.64, 1.92, 42.87], [0.63, 1.92, 40.68], [2.87, 1.92, 40.51], [2.86, 1.91, 38.35], [0.63, 1.91, 38.35], [0.49, 1.79, 36.17], [2.72, 2.04, 36.2], [2.97, 1.8, 33.98], [0.73, 2.03, 34.0], [0.59, 1.84, 31.86], [2.86, 1.94, 31.81], [0.63, 8.61, 42.6], [2.87, 8.61, 42.87], [2.87, 8.61, 40.68], [0.63, 8.61, 40.51], [0.63, 8.6, 38.35], [2.86, 8.6, 38.35], [3.01, 8.74, 36.17], [0.79, 8.49, 36.19], [0.55, 8.73, 33.98], [2.79, 8.49, 34.0], [2.91, 8.69, 31.86], [0.65, 8.57, 31.82], [2.87, 6.38, 42.6], [0.64, 6.38, 42.87], [0.63, 6.38, 40.68], [2.87, 6.38, 40.51], [2.86, 6.37, 38.35], [0.63, 6.37, 38.35], [0.78, 6.25, 36.17], [3.02, 6.5, 36.19], [2.78, 6.26, 33.98], [0.55, 6.49, 34.01], [0.68, 6.29, 31.86], [2.88, 6.4, 31.81], [0.63, 13.07, 42.6], [2.87, 13.07, 42.87], [2.87, 13.08, 40.68], [0.63, 13.08, 40.51], [0.63, 13.07, 38.35], [2.86, 13.07, 38.35], [2.72, 13.21, 36.18], [0.48, 12.95, 36.21], [0.72, 13.2, 34.0], [2.95, 12.96, 34.03], [2.82, 13.15, 31.9], [0.62, 13.05, 31.84], [2.87, 10.84, 42.6], [0.64, 10.84, 42.87], [0.63, 10.84, 40.68], [2.87, 10.84, 40.51], [2.86, 10.84, 38.35], [0.63, 10.84, 38.35], [0.49, 10.71, 36.18], [2.71, 10.97, 36.2], [2.96, 10.72, 33.99], [0.72, 10.96, 34.02], [0.6, 10.76, 31.89], [2.86, 10.87, 31.83], [2.87, 15.3, 42.6], [0.64, 15.3, 42.87], [0.63, 15.31, 40.68], [2.87, 15.31, 40.51], [2.86, 15.3, 38.35], [0.63, 15.3, 38.35], [0.78, 15.18, 36.17], [3.02, 15.43, 36.2], [2.78, 15.19, 33.99], [0.55, 15.43, 34.01], [0.68, 15.23, 31.88], [2.88, 15.33, 31.83]], "relaxed_positions_A": [[2.75, 17.74, 7.53], [1.07, 1.9, 8.45], [2.82, 3.88, 9.56], [0.57, 17.84, 11.45], [3.28, 1.98, 12.47], [0.59, 3.97, 13.49], [2.83, 0.0, 15.31], [1.05, 1.98, 16.34], [2.83, 3.97, 17.36], [0.59, 0.0, 19.18], [3.28, 1.98, 20.2], [0.59, 3.97, 21.23], [2.83, 0.0, 23.05], [1.05, 1.98, 24.07], [2.72, 4.0, 25.06], [2.82, 17.55, 29.06], [0.6, 1.93, 29.08], [3.02, 4.14, 29.1], [2.75, 5.84, 7.53], [1.07, 7.85, 8.45], [2.82, 9.83, 9.56], [0.57, 5.94, 11.45], [3.28, 7.93, 12.47], [0.59, 9.92, 13.49], [2.83, 5.95, 15.31], [1.05, 7.93, 16.34], [2.83, 9.92, 17.36], [0.59, 5.95, 19.18], [3.28, 7.93, 20.2], [0.59, 9.92, 21.23], [2.83, 5.95, 23.05], [1.05, 7.93, 24.07], [2.8, 10.0, 25.08], [0.53, 6.36, 29.04], [2.99, 8.58, 29.03], [0.72, 10.81, 29.13], [2.75, 11.79, 7.53], [1.07, 13.8, 8.45], [2.82, 15.78, 9.56], [0.57, 11.89, 11.45], [3.28, 13.88, 12.47], [0.59, 15.87, 13.49], [2.83, 11.9, 15.31], [1.05, 13.88, 16.34], [2.83, 15.87, 17.36], [0.59, 11.9, 19.18], [3.28, 13.88, 20.2], [0.59, 15.87, 21.23], [2.83, 11.9, 23.05], [1.05, 13.88, 24.07], [2.82, 15.94, 25.1], [0.29, 12.64, 26.32], [2.7, 13.09, 29.18], [0.79, 15.32, 29.08], [0.65, 17.54, 42.72], [2.89, 17.54, 42.99], [2.89, 17.54, 40.8], [0.65, 17.54, 40.63], [0.64, 17.53, 38.47], [2.88, 17.53, 38.47], [3.01, 17.68, 36.31], [0.77, 17.44, 36.3], [0.54, 17.65, 34.08], [2.78, 17.43, 34.15], [2.91, 17.55, 31.98], [0.66, 17.52, 31.89], [0.65, 4.15, 42.72], [2.89, 4.15, 42.99], [2.89, 4.15, 40.8], [0.65, 4.15, 40.63], [0.64, 4.14, 38.47], [2.88, 4.14, 38.47], [2.74, 4.28, 36.28], [0.52, 4.03, 36.33], [0.79, 4.27, 34.15], [3.01, 4.04, 34.16], [2.86, 4.23, 32.03], [0.66, 4.16, 31.99], [2.88, 1.92, 42.72], [0.65, 1.92, 42.99], [0.65, 1.92, 40.8], [2.89, 1.92, 40.63], [2.88, 1.91, 38.47], [0.64, 1.91, 38.47], [0.5, 1.79, 36.28], [2.75, 2.04, 36.33], [3.02, 1.79, 34.14], [0.77, 2.03, 34.16], [0.62, 1.84, 32.02], [2.89, 1.92, 31.98], [0.65, 8.61, 42.72], [2.89, 8.61, 42.99], [2.89, 8.62, 40.8], [0.65, 8.62, 40.63], [0.64, 8.61, 38.47], [2.88, 8.61, 38.47], [3.01, 8.74, 36.31], [0.77, 8.51, 36.3], [0.55, 8.72, 34.07], [2.79, 8.51, 34.14], [2.92, 8.6, 31.98], [0.67, 8.58, 31.88], [2.88, 6.38, 42.72], [0.65, 6.38, 42.99], [0.65, 6.38, 40.8], [2.89, 6.38, 40.63], [2.88, 6.38, 38.47], [0.64, 6.38, 38.47], [0.77, 6.25, 36.31], [3.0, 6.48, 36.3], [2.78, 6.26, 34.08], [0.55, 6.48, 34.14], [0.68, 6.38, 31.98], [2.89, 6.4, 31.89], [0.65, 13.08, 42.72], [2.89, 13.08, 42.99], [2.89, 13.08, 40.8], [0.65, 13.08, 40.63], [0.64, 13.07, 38.47], [2.88, 13.07, 38.47], [2.73, 13.21, 36.28], [0.52, 12.95, 36.34], [0.78, 13.2, 34.16], [3.0, 12.96, 34.18], [2.86, 13.17, 32.04], [0.66, 13.09, 32.01], [2.88, 10.84, 42.72], [0.65, 10.84, 42.99], [0.65, 10.85, 40.8], [2.89, 10.85, 40.63], [2.88, 10.84, 38.47], [0.64, 10.84, 38.47], [0.5, 10.71, 36.28], [2.75, 10.97, 36.34], [3.02, 10.72, 34.16], [0.77, 10.96, 34.17], [0.62, 10.74, 32.04], [2.9, 10.83, 32.0], [2.88, 15.31, 42.72], [0.65, 15.31, 42.99], [0.65, 15.31, 40.8], [2.89, 15.31, 40.63], [2.88, 15.3, 38.47], [0.64, 15.3, 38.47], [0.78, 15.18, 36.31], [3.01, 15.41, 36.3], [2.78, 15.19, 34.09], [0.55, 15.41, 34.15], [0.68, 15.33, 31.99], [2.89, 15.34, 31.9]], "largest_force_eV_per_A": 0.072}, "notes_on_the_results": {"warnings": ["A negative barrier's size isn't reliable, since the edges were corrected after the charge had settled, and the k-mesh misses the band's extremum. It means that there is little or no barrier, and that the other is about the gap.", "The joined cell has rearranged, moving an atom of Te in Te by 3.1 Å, and another search could end elsewhere."]}, "run_times": ["structure search with the learned potential PET-MAD and D3 (150 atoms): 277 s on 16 vCPUs (AMD EPYC).", "r²SCAN+rVV10 potentials and edges of a bulk crystal in our DFT code (3 atoms): 4 s on 16 vCPUs (AMD EPYC).", "HSE06 band edges of a bulk crystal in our DFT code (3 atoms): 7 s on 16 vCPUs (AMD EPYC).", "r²SCAN+rVV10 relaxation of a slab in our DFT code, 4 runs (54 to 150 atoms): 67 to 3,834 s each on 16 vCPUs (AMD EPYC, Intel Xeon).", "r²SCAN+rVV10 single point of a slab in our DFT code, 3 runs (54 to 150 atoms): 67 to 332 s each on 16 vCPUs (AMD EPYC, Intel Xeon)."]}